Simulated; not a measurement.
{"formula": "MgRhAl5", "space_group": "P4/mmm", "property": "plasma frequency and Fermi velocity", "method": {"name": "r²SCAN", "program": "The DFT code and BoltzTraP2 26.3.1", "known_error": "In our tests on 28 metals, its plasma frequencies missed the measured ones by 13% in the median and were mostly too high, most of all in the magnets Fe and FeSn, at 1.7 and 2.6 times the measured."}, "notes": ["BoltzTraP2 interpolated the bands from 168 irreducible k-points. The sums over the Fermi surface are at 300 K, without spin–orbit coupling. The plasma frequency is Drude's, unscreened. All electrons are taken to have one mean free path λ, which isn't calculated. Correlations that make electrons heavier are left out."], "structure": {"cell": {"a": 4.236, "c": 6.563}, "sites": [["Mg", "1a", 0, 0, 0], ["Rh", "1b", 0, 0, 0.5], ["Al", "1c", 0.5, 0.5, 0], ["Al", "4i", 0, 0.5, 0.2936]], "relaxed_in": "r²SCAN", "starting_structure": "a guess, made by putting other elements into a known structure and scaling its cell"}, "values": {"plasma_frequency_eV": 5.24, "rms_fermi_velocity_1e5_m_per_s": 7.55, "resistivity_times_mean_free_path_1e-16_ohm_m2": 14.6, "lowest_plasma_frequency_eV": 5.2, "highest_plasma_frequency_eV": 5.32, "resistivity_times_mean_free_path_along_best_axis_1e-16_ohm_m2": 13.3, "resistivity_times_mean_free_path_along_worst_axis_1e-16_ohm_m2": 15.3}, "ground_state": {"method": "r²SCAN", "program": "dft", "energy_above_hull_meV_per_atom": 45, "magnetic_order": "none"}, "notes_on_the_results": {"notes": ["The plasma frequency is 5.20 eV in the ab plane and 5.32 along c, with a root mean square of 5.24. On their own k-mesh, these sums have 0.31 states per eV and atom at the Fermi level.", "The resistivity times λ is 15.3 × 10⁻¹⁶ Ω m² in the ab plane and 13.3 along c, with a harmonic mean of 14.6."]}, "run_times": {"this_property": ["r²SCAN single point with band energies, 2 runs (7 atoms, 384 k-points): 9 s (bands at 75 k-points) and 10 s (bands at 168 k-points) on 4 vCPUs (AMD EPYC).", "r²SCAN single point with band energies (7 atoms, 384 k-points, bands at 320 k-points): 7 s on 16 vCPUs (AMD EPYC).", "BoltzTraP2, band interpolation and Boltzmann transport, 2 runs (7 atoms, 5 bands): 9 s (75 irreducible k-points) and 9 s (168 irreducible k-points) on 4 vCPUs (AMD EPYC).", "Together these used 4.3 vCPU-minutes."]}}